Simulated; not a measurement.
{"formula": "V6Ge2P", "space_group": "P-62m", "property": "orbital make-up of the electronic states", "method": {"name": "r²SCAN, with Löwdin's projections of the states", "program": "our DFT code", "known_error": "In our tests on 61 crystals, our DFT code and VASP agreed within 0.05 eV on a centre and 1 point on a share nine times in ten, but another choice of orbitals often changes a share by 10 to 60% of itself, and typically moves a centre by 0.1 eV, or by 0.3 for an early metal's d and 0.7 for a metal's p."}, "notes": ["Our DFT code projects the states on free atoms' orbitals, made orthogonal by Löwdin's method, and our own script averages over energy, so counts and shares are approximate.", "A shell's centre is the mean energy of the middle 80% of its filled states, over all its element's atoms, and its marks are the means around their 10% and 90% points. Its count includes its share of the bonds, so a formally empty shell has one too.", "Energies are from the Fermi level, and states are counted down to −17 eV. A shell may have gaps between its marks, so its centre is a mean and needn't be a level. Weight in a distant band can pull a mark far out, and the centre too.", "Densities of states are of both spins, and are converged to about 5%, except beside narrow peaks and in dips. Those at the Fermi level are averaged over about 0.1 eV, so beside a steep edge they take in its tail.", "The rest of the states lies in shells that aren't named, such as most elements' outer s, or in no orbital, as between the atoms. Most metals' empty p shells aren't projected on, so their neighbours' counts and shares take in part of that weight.", "The remaining notes are on the crystal's structure and ground state.", "r²SCAN can give a metal moments that are too large, or that the real one lacks, and can choose the wrong order."], "values": {"filled_shells": {"V 3d": {"electrons_per_atom": 4.0, "centre_eV": -1.8, "lower_mark_eV": -4.7, "upper_mark_eV": -0.3}, "Ge 4s": {"electrons_per_atom": 1.4, "centre_eV": -9.57, "lower_mark_eV": -10.7, "upper_mark_eV": -6.5}, "Ge 4p": {"electrons_per_atom": 3.2, "centre_eV": -3.61, "lower_mark_eV": -5.8, "upper_mark_eV": -1.7}, "P 3p": {"electrons_per_atom": 3.7, "centre_eV": -5.12, "lower_mark_eV": -6.4, "upper_mark_eV": -3.1}}, "states_at_the_fermi_level_per_eV_per_atom": 0.71, "mean_states_per_eV_per_atom_in_ranges_from_the_fermi_level": {"−1.5 to 0 eV": 0.86, "−0.3 to 0 eV": 0.91, "0 to 0.3 eV": 0.54, "0 to 1.5 eV": 0.84}, "shares_at_the_fermi_level_percent": {"V 3d": 89, "Ge 4p": 5, "P 3p": 1, "the rest": 5}, "states_at_the_fermi_level_per_eV_per_atom_of_its_element": {"V 3d": 0.95, "Ge 4s": 0.008, "Ge 4p": 0.15, "P 3p": 0.053}}, "structure": {"cell": {"a": 6.698, "c": 3.166}, "sites": [["V", "3f", 0.2545, 0, 0], ["V", "3g", 0.6201, 0, 0.5], ["Ge", "2c", "1/3", "2/3", 0], ["P", "1b", 0, 0, 0.5]], "relaxed_in": "r²SCAN", "starting_structure": "a guess, made by putting other elements into another crystal's structure, and relaxing or resizing it with learned potentials"}, "ground_state": {"method": "r²SCAN", "program": "our DFT code", "energy_above_hull_meV_per_atom": 18, "magnetic_order": "ferrimagnetic"}, "notes_on_the_results": {"notes": ["Within 1.5 eV of the Fermi level the density of states, per eV and atom and averaged over about 0.1 eV, is highest (1.75) at the upper end of that range. Within 1.5 eV of the Fermi level it is lowest (0.42) at +0.75 eV."]}, "run_times": {"this_property": ["Our DFT code, r²SCAN single point with density of states (9 atoms, 396 k-points, 3,024-point k-mesh for the density of states, spin-polarised): 54 s on 16 vCPUs (AMD EPYC)."]}}